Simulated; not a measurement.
{"series": "Adsorption of ZrCp(NMe2)3 on monoclinic ZrO₂(-111)", "what_changes": "how the surface is ended", "about": "These values are gathered from the members' own records, and the series may have further members that aren't given here. A pair of members is compared in the methods that have both. The methods disagree on it if two put it in opposite orders, each by more than any stated margin, and it's otherwise too close to tell if one is within that margin. Signs are counted likewise. A percentage is null where the mean size is within the margin. Agreement between methods doesn't show that they're right.", "quantities": [{"quantity": "adsorption energy, in eV", "methods_and_checks": ["Plane-wave PAW DFT, with one adsorbate in a periodic slab's cell. A learned potential proposed the poses, r²SCAN+rVV10 relaxed the best, and the other functionals took its lowest structure, which they relaxed again on metals and left as it was elsewhere, so another form may be lower in them. Each value is for the lowest structure found in which the adsorbate stays whole, counted from the clean slab and the free adsorbate, and is negative for binding. A member that reacted in every start, or in effect in its lowest structure, is missing. Reactions weren't searched for and no barrier was calculated, so a member with no remark on a lower product may be only metastable too. Members can also differ in their cell, as each one's coverage shows, and unlike surfaces in their slab's thickness and in how fully they're ended."], "members": [{"member": "bare monoclinic ZrO₂(-111)", "note": "0.8 per nm²; Zr bonded to the surface's O at 2.20 Å; its class is unchecked against measurements", "r²SCAN+rVV10": -2.82, "rev-vdW-DF2": -2.21, "RPBE-D3": -2.04, "HSE06-D3": -3.07, "ωB97M-V": -3.19}, {"member": "fluorinated monoclinic ZrO₂(-111), with 18.0 F per nm²", "note": "0.8 per nm²; N bonded to the surface's Zr at 2.19 Å, with 3 Zr–O and 2 Zr–F bonds of the slab opened; counted from a metastable form of the clean slab; its class is unchecked against measurements", "r²SCAN+rVV10": -1.9, "rev-vdW-DF2": -1.65, "RPBE-D3": -1.98, "HSE06-D3": -2.0, "ωB97M-V": -1.99}, {"member": "hydroxylated monoclinic ZrO₂(-111), with 4.5 bridging OH per nm²", "note": "0.8 per nm²; Zr bonded to the surface's O at 2.11 Å, with 3 Zr–C bonds much stretched, with 1 Zr–O bond of the slab opened; its class is unchecked against measurements; its own record has a doubt", "r²SCAN+rVV10": -1.86, "rev-vdW-DF2": -1.32, "RPBE-D3": -1.54, "HSE06-D3": -2.2, "ωB97M-V": -2.02}], "agreement": {"margin": 0.05, "all methods": {"on_each_member's_sign": {"agree": 3, "disagree": 0}, "on_each_pair's_order": {"agree": 2, "disagree": 1}}, "rev-vdW-DF2 against r²SCAN+rVV10": {"on_each_member's_sign": {"agree": 3, "disagree": 0}, "on_each_pair's_order": {"agree": 2, "disagree": 0, "too_close_to_tell": 1}, "mean_difference": 0.467, "mean_absolute_difference_as_percent_of_the_mean_size": 21.3, "mean_absolute_difference_in_changes_between_members_as_percent_of_their_mean_size": 37.5}, "RPBE-D3 against r²SCAN+rVV10": {"on_each_member's_sign": {"agree": 3, "disagree": 0}, "on_each_pair's_order": {"agree": 2, "disagree": 0, "too_close_to_tell": 1}, "mean_difference": 0.34, "mean_absolute_difference_as_percent_of_the_mean_size": 17.9, "mean_absolute_difference_in_changes_between_members_as_percent_of_their_mean_size": 89.6}, "HSE06-D3 against r²SCAN+rVV10": {"on_each_member's_sign": {"agree": 3, "disagree": 0}, "on_each_pair's_order": {"agree": 2, "disagree": 0, "too_close_to_tell": 1}, "mean_difference": -0.23, "mean_absolute_difference_as_percent_of_the_mean_size": 10.5, "mean_absolute_difference_in_changes_between_members_as_percent_of_their_mean_size": 25.0}, "ωB97M-V against r²SCAN+rVV10": {"on_each_member's_sign": {"agree": 3, "disagree": 0}, "on_each_pair's_order": {"agree": 2, "disagree": 0, "too_close_to_tell": 1}, "mean_difference": -0.207, "mean_absolute_difference_as_percent_of_the_mean_size": 9.4, "mean_absolute_difference_in_changes_between_members_as_percent_of_their_mean_size": 29.2}}}]}